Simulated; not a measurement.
{"series": "Wet etching by H₃O⁺ (hydrolysis), with 3 further water molecules: Si–NHSiH₃, with NH₂ or OSiH₃ on the centre", "what_changes": "the number of OSiH₃ groups on the centre", "about": "These values are gathered from the members' own records, and the series may have further members that aren't given here. A pair of members is compared in the methods that have both. The methods disagree on it if two put it in opposite orders, each by more than any stated margin, and it's otherwise too close to tell if one is within that margin. Signs are counted likewise. A percentage is null where the mean size is within the margin. Agreement between methods doesn't show that they're right.", "quantities": [{"quantity": "the free-energy barrier at 25 °C, in kJ/mol, as the largest rise from the separate reactants, their complex or an intermediate", "methods_and_checks": ["Each cluster is a free molecule, whose name gives the bond that breaks after a dash, or as atoms 1 and 2 of its SMILES, and one step's rate isn't a film's etch rate. The functionals' values are def2-TZVPD single points by PySCF 2.15.1, in SMD water unless another continuum is named, on B3LYP-D4's structures, which a learned potential proposed, and with B3LYP-D4's vibrations. Any CCSD(T) is Psi4 1.11's DLPNO, with MP2's correction to the basis limit and ωB97M-V's solvation. The separate reactants are the cluster alone, and the etchant with its waters, each at 1 mol/L but for water, which is pure. Every method's barrier is along the path whose top is the lowest found by ωB97M-V, though it may start from a minimum beside that path, and every method's highest free energy is on that same path, which needn't be the lowest by the other methods. These calculations missed their check against measurements. ωB97M-V's barriers are 13 kJ/mol (17%) off on average for molecules in water, and order 49 of 53 clearly different pairs rightly, but its differences are about as far off as the measured ones are large. Against films' etch rates it's 27 kJ/mol (30%) off for Si, Ge and their compounds, and 44 (54%) too low for metals' oxides. It orders only 24 of 35 clear pairs of films rightly, and wrongly makes nitride faster than silica in dilute HF, and Ge slower than Si in H₂O₂.", "Water's own path also runs in such a bath, so a barrier above water's doesn't mean that this etchant slows the step."]}, {"quantity": "the path's highest free energy above the separate reactants at 25 °C, in kJ/mol", "methods_and_checks": ["Each cluster is a free molecule, whose name gives the bond that breaks after a dash, or as atoms 1 and 2 of its SMILES, and one step's rate isn't a film's etch rate. The functionals' values are def2-TZVPD single points by PySCF 2.15.1, in SMD water unless another continuum is named, on B3LYP-D4's structures, which a learned potential proposed, and with B3LYP-D4's vibrations. Any CCSD(T) is Psi4 1.11's DLPNO, with MP2's correction to the basis limit and ωB97M-V's solvation. The separate reactants are the cluster alone, and the etchant with its waters, each at 1 mol/L but for water, which is pure. Every method's barrier is along the path whose top is the lowest found by ωB97M-V, though it may start from a minimum beside that path, and every method's highest free energy is on that same path, which needn't be the lowest by the other methods. These calculations missed their check against measurements. ωB97M-V's barriers are 13 kJ/mol (17%) off on average for molecules in water, and order 49 of 53 clearly different pairs rightly, but its differences are about as far off as the measured ones are large. Against films' etch rates it's 27 kJ/mol (30%) off for Si, Ge and their compounds, and 44 (54%) too low for metals' oxides. It orders only 24 of 35 clear pairs of films rightly, and wrongly makes nitride faster than silica in dilute HF, and Ge slower than Si in H₂O₂.", "Water's own path also runs in such a bath, so a barrier above water's doesn't mean that this etchant slows the step."], "members": [{"member": "Si(NH₂)₃–NHSiH₃", "ωB97M-V": 1.2, "PBE0-D3(BJ)": -4.2, "r²SCAN-D4": -4.4, "LC-ωPBE-D3(BJ)": -4.1, "CCSD(T)": 5.3, "ωB97M-V in C-PCM": 1.7}, {"member": "Si(OSiH₃)(NH₂)₂–NHSiH₃", "ωB97M-V": 7.4, "PBE0-D3(BJ)": 9.2, "r²SCAN-D4": 7.8, "LC-ωPBE-D3(BJ)": 8.7, "ωB97M-V in C-PCM": 5.4}, {"member": "Si(OSiH₃)₂(NH₂)–NHSiH₃", "ωB97M-V": 23.7, "PBE0-D3(BJ)": 28.6, "r²SCAN-D4": 25.5, "LC-ωPBE-D3(BJ)": 26.1, "ωB97M-V in C-PCM": 21.9}, {"member": "Si(OSiH₃)₃–NHSiH₃", "ωB97M-V": 53.1, "PBE0-D3(BJ)": 59.5, "r²SCAN-D4": 58.0, "LC-ωPBE-D3(BJ)": 54.5, "ωB97M-V in C-PCM": 54.4}], "agreement": {"margin": 4.0, "all methods": {"on_each_member's_sign": {"agree": 3, "disagree": 1}, "on_each_pair's_order": {"agree": 5, "disagree": 0, "too_close_to_tell": 1}}, "PBE0-D3(BJ) against ωB97M-V": {"on_each_member's_sign": {"agree": 3, "disagree": 0, "too_close_to_tell": 1}, "on_each_pair's_order": {"agree": 6, "disagree": 0}, "mean_difference": 1.92, "mean_absolute_difference_as_percent_of_the_mean_size": 21.7, "mean_absolute_difference_in_changes_between_members_as_percent_of_their_mean_size": 22.4}, "r²SCAN-D4 against ωB97M-V": {"on_each_member's_sign": {"agree": 3, "disagree": 0, "too_close_to_tell": 1}, "on_each_pair's_order": {"agree": 6, "disagree": 0}, "mean_difference": 0.375, "mean_absolute_difference_as_percent_of_the_mean_size": 14.9, "mean_absolute_difference_in_changes_between_members_as_percent_of_their_mean_size": 19.1}, "LC-ωPBE-D3(BJ) against ωB97M-V": {"on_each_member's_sign": {"agree": 3, "disagree": 0, "too_close_to_tell": 1}, "on_each_pair's_order": {"agree": 6, "disagree": 0}, "mean_difference": -0.05, "mean_absolute_difference_as_percent_of_the_mean_size": 12.2, "mean_absolute_difference_in_changes_between_members_as_percent_of_their_mean_size": 13.5}, "ωB97M-V in C-PCM against ωB97M-V": {"on_each_member's_sign": {"agree": 3, "disagree": 0, "too_close_to_tell": 1}, "on_each_pair's_order": {"agree": 5, "disagree": 0, "too_close_to_tell": 1}, "mean_difference": -0.5, "mean_absolute_difference_as_percent_of_the_mean_size": 6.6, "mean_absolute_difference_in_changes_between_members_as_percent_of_their_mean_size": 7.1}}}]}